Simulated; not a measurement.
{"formula": "RaWO4", "space_group": "I4_1/a", "property": "orbital make-up of the electronic states", "method": {"name": "r²SCAN, with Löwdin's projections of the states", "program": "our DFT code", "known_error": "In our tests on 61 crystals, our DFT code and VASP agreed within 0.05 eV on a centre and 1 point on a share nine times in ten, but another choice of orbitals often changes a share by 10 to 60% of itself, and typically moves a centre by 0.1 eV, or by 0.3 for an early metal's d and 0.7 for a metal's p."}, "notes": ["Our DFT code projects the states on free atoms' orbitals, made orthogonal by Löwdin's method, and our own script averages over energy, so counts and shares are approximate.", "A shell's centre is the mean energy of the middle 80% of its filled states, over all its element's atoms, and its marks are the means around their 10% and 90% points. Its count includes its share of the bonds, so a formally empty shell has one too.", "What a shell has below the lowest energy that is counted, as in the 2s bands of N, O and F, is left out, so its count can be short.", "Energies are from the valence-band top, and states are counted down to −12 eV. A shell may have gaps between its marks, so its centre is a mean and needn't be a level. Weight in a distant band can pull a mark far out, and the centre too.", "The shares of the highest filled and the lowest empty state are means over any states that are degenerate with them. Those within 0.3 eV can differ, since a flatter band nearby can outweigh that state.", "The rest of the states lies in shells that aren't named, such as most elements' outer s, or in no orbital, as between the atoms. Most metals' empty p shells aren't projected on, so their neighbours' counts and shares take in part of that weight.", "The empty d shell of Ra is projected on for the shares, and not for the counts.", "The d shell of Ra is wide enough to take in part of the neighbours' states, so its weight in the filled states can be too high.", "These states are calculated without spin–orbit coupling, which would split W 5d.", "The remaining notes are on the crystal's structure and ground state.", "Nearly all the compounds of Ra from which the hull is built are copies of like elements' compounds, so a missing competing phase is likelier than usual.", "In a wide-gap oxide of Ti, V, Nb, Ta, Mo or W, the gap in r²SCAN is typically 0 to 15% below the measured edge of absorption, by our tests."], "values": {"filled_shells": {"W 5d": {"electrons_per_atom": 3.2, "centre_eV": -3.1, "lower_mark_eV": -3.5, "upper_mark_eV": -2.7}, "O 2p": {"electrons_per_atom": 4.9, "centre_eV": -1.59, "lower_mark_eV": -3.4, "upper_mark_eV": -0.2}}, "shares_within_0.3_eV_of_the_valence_band_top_percent": {"O 2p": 97, "Ra 6d": 1, "the rest": 3}, "shares_within_0.3_eV_of_the_conduction_band_bottom_percent": {"W 5d": 57, "O 2p": 27, "Ra 6d": 10, "the rest": 5}, "shares_of_the_highest_filled_state_percent": {"O 2p": 98, "the rest": 2}, "shares_of_the_lowest_empty_state_percent": {"W 5d": 58, "O 2p": 21, "Ra 6d": 12, "the rest": 9}}, "structure": {"origin_choice": 2, "cell": {"a": 5.739, "c": 13.101}, "sites": [["Ra", "4a", 0, 0.25, 0.125], ["W", "4b", 0, 0.25, 0.625], ["O", "16f", 0.1154, 0.0202, 0.7014]], "relaxed_in": "r²SCAN", "starting_structure": "a guess, made by putting other elements into another crystal's structure, with its cell estimated from like compounds, by learned potentials and a fit to DFT's volumes"}, "ground_state": {"method": "r²SCAN", "program": "our DFT code", "energy_above_hull_meV_per_atom": 0, "magnetic_order": "none"}, "run_times": {"this_property": ["Our DFT code, r²SCAN single point with density of states, 2 runs (12 atoms, 5×5×5 k-mesh, 11×11×11 k-mesh for the density of states): 27 to 33 s each on 16 vCPUs (Intel Xeon).", "Of these, the runs added for the analysis of the shells (methods run: r²SCAN) used 8.8 vCPU-minutes.", "Of these, the runs added for the analysis of the band edges (methods run: r²SCAN) used 7.2 vCPU-minutes.", "A calculation may also rest on runs that weren't added for it."]}}